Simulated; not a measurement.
{"formula": "Sr8CrRh3O16", "space_group": "I-42m", "property": "band gap", "method": {"name": "HSE06, without phonons or spin–orbit coupling", "program": "dft", "known_error": "In our tests on 44 magnetic insulators of 3d metals, HSE06 missed the measured gap, mostly an edge of absorption, by 0.7 eV on average, and was usually too wide."}, "notes": ["Whether the gap is direct is left open, since the calculated cell is nearly 4 copies of a smaller one, whose bands it folds together.", "The remaining notes are on the crystal's structure and ground state.", "Without a U, r²SCAN can turn an insulating oxide or halide with moments into a metal.", "r²SCAN can give a metal moments that are too large, or that the real one lacks, and can choose the wrong order."], "caution": "Some of these results are doubtful; see the notes after them.", "structure": {"cell": {"a": 5.422, "c": 25.613}, "sites": [["Sr", "4e", 0, 0, 0.1743], ["Sr", "4e", 0, 0, 0.3247], ["Sr", "8h", 0, 0.5, 0.0721], ["Cr", "2a", 0, 0, 0], ["Rh", "2b", 0, 0, 0.5], ["Rh", "4d", 0, 0.5, 0.25], ["O", "4e", 0, 0, 0.0776], ["O", "4e", 0, 0, 0.42], ["O", "8h", 0, 0.5, 0.1693], ["O", "8i", 0.2003, 0.2003, 0.2497], ["O", "8i", 0.2455, 0.2455, 0]], "relaxed_in": "r²SCAN", "starting_structure": "a guess, made by putting other elements into another crystal's structure, and relaxing or resizing it with learned potentials"}, "values": {"band_gap_eV": 0.94, "gap_type": null, "least_direct_gap_eV": null}, "ground_state": {"method": "r²SCAN", "program": "dft", "energy_above_hull_meV_per_atom": 5, "band_gap_eV": 0.0, "magnetic_order": "ferrimagnetic", "kind_of_order_is_decided_in_this_method": false}, "notes_on_the_results": {"notes": ["HSE06's state is the lower of two that were found with the d or f orbitals filled differently, by 19 meV per atom.", "HSE06 can hold up moments and open a false gap in a compound of a 4d or 5d metal that is really a metal, as many ruthenates and molybdates are.", "The structure was relaxed as a metal's, since r²SCAN leaves it no gap.", "The remaining notes are on the crystal's structure and ground state.", "The magnetic order is undecided, since the lowest states are too close to rank with confidence.", "The ground state leaves out spin–orbit coupling, which is strong on Rh, and can change or remove the moments, and with them the order and any gap."]}, "run_times": {"this_property": ["HSE06 single point with band energies, 2 runs (28 atoms, 75 k-points, bands at 5 k-points, spin-polarised): 18 to 37 min each on 32 vCPUs (AMD EPYC).", "PBEsol+U single point, 6 runs (28 atoms, 9 k-points, spin-polarised): 31 to 64 s each on 4 vCPUs (AMD EPYC), summing to 4.6 min.", "PBEsol+U search for the lowest filling of the orbitals (28 atoms, 9 k-points, spin-polarised, light settings): 7.8 min on 4 vCPUs (AMD EPYC).", "PBEsol+U single point, 2 runs (28 atoms, 9 k-points, spin-polarised): 28 to 74 s each on 4 vCPUs (AMD EPYC).", "Together these used 30 vCPU-hours."]}}